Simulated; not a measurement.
{"property": "cleavage with guests", "host": "Ga2O3", "host_structure": "β-gallia-type", "plane": "(1 0 0)", "guest": "H between sites", "coverage": "11.29 per nm², which is 2 in 1 of the plane's own cells", "series": ["The cleavage of β-gallia-type Ga2O3 on (1 0 0), with guests between sites, 2 in 1 cell", "The cleavage of β-gallia-type Ga2O3 on (1 0 0), with H between sites"], "definition": "The guests lie in an ordered sheet at the cut. The work of separation is the energy to part the crystal at a cut, per unit area, and so is the sum of the two new faces' energies. The rigid one moves the two sides apart with no atom relaxed, and the traction is its slope with the opening. The relaxed work's change for each guest is the guest's energy on the new face less that in the crystal, which is the segregation energy in Rice and Wang's theory of embrittlement. A negative one weakens the crystal. The number of guests is fixed, as in a fast fracture, and every cell is neutral. The relaxed work takes them from their lowest form in the crystal to their lowest on a face, and the rigid one parts the crystal as it has relaxed around them. The rigid values are those of one cut. The cut one layer further along, or one that leaves the guests on the other half, can be weaker. Other defects of the same atoms in the crystal, such as a guest on a host atom's site, with that atom pushed out, weren't searched, and may be lower. The z axis is the plane's normal, so a slab's upper face is (1 0 0).", "method": "r²SCAN in VASP 6.6.1 (a patched build), on 20 sites that are 11.9 Å thick, in a cell of 3.04 × 5.82 Å, with about 12.5 Å of vacuum once they're apart. The learned potential PET-MAD ranked the plane's cuts, of which r²SCAN's lowest was taken, and searched the clean faces for a reconstruction in this cell. It then relaxed the guest from a grid over the faces and from just under them, with the second on either face or in a molecule, and from the crystal's empty spheres and bonds near the cut, in 569 relaxations. r²SCAN relaxed the lowest forms, and every value and structure here is DFT's. In the crystal the plane's lattice and the cell's lean were held, and its height relaxed on the coarser mesh, so the traction at no opening isn't quite zero. The guest was given no moment of its own in its relaxations. Proposed forms in which a layer peels off were left out, since in a metastable crystal they begin another phase. So were clean faces on which the search's heat or hard shakes had put an atom on another element's site, or sunk one metal below another, which takes diffusion. The slab's middle, with 6 of its atoms, was held as in the crystal. The rest was relaxed on 12 k-points, and the energy is on 32 k-points, with Gaussian smearing of 0.07 eV and, where its faces differ, a dipole correction. A relaxation had that only if the slab has a gap and its two vacuum levels differ by over 1 eV. The closed cell has the same points in the plane, and its cut was opened by lengthening its third vector, with fewer points along that as it opens. All values are from plane waves to 600 eV and the PAW datasets Ga_h, O_GW_new and H_GW. Stresses were corrected for the basis's Pulay stress. Moments, parallel on each face, were tried on the atoms that lose bonds, in the rigid cut and in any low slab with a gap under 0.6 eV. A magnetic state is given if it's over 4 meV lower, so where moments are just setting in, a traction can be too high by a few per cent of the peak. PBEsol and r²SCAN+rVV10 repeated the key energies, and the traction at r²SCAN's peak, as single points on its structures, strained to their own lattices, but for r²SCAN+rVV10, which is on r²SCAN's. HSE06 repeated the relaxed work on the unstrained structures and 12 k-points, with r²SCAN's change to the finer mesh added. The other functionals had the starting moments of r²SCAN's magnetic states, and tried no others. Bader's charges are from critic2. Neighbours are listed out to 2.25 Å, or to 1.22 times the nearest one's distance if that is more, and gaps are those on the k-mesh. There is no spin–orbit coupling, zero-point motion or temperature.", "known_errors": "Values of this sort haven't been checked against measurements. In a few tests, a finer k-mesh, a thicker slab or single points in a second code, our DFT code, moved a guest's change in the relaxed work by about 0.01 eV, or under 1% of its cell's work. A harder search of 9 random cases moved none by over 0.01 eV. Those forms are included, but a face, or a guest on a site, may have a lower one too. The changes in the rigid work and the traction depend far more on the guest's form, and on how it lies to the cut: with N in AlN, two equally low forms give the first as 0.0 and −1.0 eV. ", "doubts": ["Some of these results are doubtful; see the notes after them."], "change_in_the_relaxed_work_eV_per_guest": {"r2SCAN": -0.92, "PBEsol": -0.79, "r2SCAN+rVV10": -0.92, "HSE06": -0.92}, "agreement_on_that_change": "The methods agree on the sign. They span 0.13 eV, or 15% of their mean size.", "change_in_the_relaxed_work_percent": {"r2SCAN": -121.8, "PBEsol": -116.1, "r2SCAN+rVV10": -92.8, "HSE06": -151.5}, "relaxed_work_of_separation_J_per_m2": {"with_guests": {"r2SCAN": -0.299, "PBEsol": -0.197, "r2SCAN+rVV10": 0.129, "HSE06": -0.568}, "clean": {"r2SCAN": 1.372, "PBEsol": 1.223, "r2SCAN+rVV10": 1.785, "HSE06": 1.103}}, "peak_traction_GPa": {"clean": {"r2SCAN": 16.1, "PBEsol": 15.4, "r2SCAN+rVV10": 17.6}}, "cut": {"bonds_broken_in_the_cell": "2 Ga–O of 2.02 Å", "outermost_atoms": "1 O on both faces", "gap_between_its_atomic_planes_ang": 1.83}, "perfect_crystal_r2SCAN": {"space_group": "C2/m (12)", "conventional_cell_to_which_the_indices_refer": {"a_ang": 12.273, "b_ang": 3.045, "c_ang": 5.818, "beta": 103.79}, "gap_eV": 2.96, "atoms": [{"element": "O", "neighbours_ang": "1 Ga at 1.871, 1 Ga at 2.016, 2 Ga at 2.078", "bader_charge_e": -1.31}, {"element": "O", "neighbours_ang": "1 Ga at 1.837, 2 Ga at 1.947", "bader_charge_e": -1.3}, {"element": "Ga", "neighbours_ang": "3 O at 1.945, 1 O at 2.016, 2 O at 2.078", "bader_charge_e": 2.0}, {"element": "Ga", "neighbours_ang": "3 O at 1.840, 1 O at 1.871", "bader_charge_e": 1.92}, {"element": "O", "neighbours_ang": "2 Ga at 1.841, 1 Ga at 1.941", "bader_charge_e": -1.3}]}, "guest_in_the_crystal_r2SCAN": {"guests": [{"distance_from_the_cut's_middle_ang": 0.37, "neighbours_ang": "1 H at 0.740, 1 O at 1.757, 2 O at 2.218", "bader_charge_e": 0.12}, {"distance_from_the_cut's_middle_ang": 0.78, "neighbours_ang": "1 H at 0.740, 2 O at 2.001, 2 Ga at 2.065", "bader_charge_e": -0.14}], "expansion_along_the_normal_ang": 0.35, "gap_eV": 2.83, "starts_on_the_coarser_mesh": [{"start": "one of the search's", "ended": "as the one given"}, {"start": "one of the search's", "energy_eV": 0.0}, {"start": "one of the search's", "energy_eV": 0.0}, {"start": "a shake of the best", "energy_eV": 0.0}], "structure": {"cell_ang": [[3.045, 0.0, 0.0], [0.0, 5.818, 0.0], [0.0, 2.893, 12.265]], "atoms_ang": ["O -1.411 1.441 0.999", "O -1.411 4.001 1.417", "Ga 0.112 2.787 1.307", "Ga -1.411 -0.099 2.110", "O 0.112 -0.025 3.128", "O 0.112 2.697 3.247", "Ga 1.634 2.832 4.266", "Ga 0.112 -0.141 5.092", "O 1.634 -1.358 5.118", "O 1.634 1.254 5.269", "O 0.112 0.094 7.079", "O 0.112 2.718 7.213", "Ga 1.634 1.497 7.271", "Ga 0.112 -1.483 8.092", "O 1.634 -1.355 9.108", "O 1.634 1.377 9.210", "Ga 3.157 1.459 10.260", "Ga 1.634 -1.453 11.060", "O 3.157 -2.630 10.999", "O 3.157 -0.116 11.384", "H -1.411 7.211 11.954", "H -1.411 7.826 11.542"]}}, "guest_on_a_face_r2SCAN": {"guests": [{"face": "upper", "height_over_the_host's_outermost_atom_ang": 2.37, "neighbours_ang": "1 H at 0.746", "bader_charge_e": -0.01}, {"face": "upper", "height_over_the_host's_outermost_atom_ang": 2.39, "neighbours_ang": "1 H at 0.746", "bader_charge_e": 0.02}], "slab_gap_eV": 2.89, "ionisation_energy_of_the_highest_filled_level_which_may_be_a_surface_state_eV": {"upper_face": 6.76, "lower_face": 7.33}, "starts_on_the_coarser_mesh": [{"start": "one of the search's", "ended": "as the one given"}, {"start": "one of the search's", "energy_eV": 0.0}, {"start": "one of the search's", "energy_eV": 0.0}, {"start": "one of the search's", "energy_eV": 0.39, "guests": [{"face": "upper", "height_over_the_host's_outermost_atom_ang": 0.9, "neighbours_ang": "1 O at 0.966"}, {"face": "upper", "height_over_the_host's_outermost_atom_ang": 1.53, "neighbours_ang": "1 Ga at 1.567"}]}, {"start": "a shake of the best", "energy_eV": 0.0}], "structure": {"cell_ang": [[3.045, 0.0, 0.0], [0.0, 5.818, 0.0], [0.0, 0.0, 24.9]], "atoms_ang": ["O -1.543 1.646 6.250", "O -1.542 4.166 6.271", "Ga -0.024 2.905 6.509", "Ga -1.539 0.002 7.151", "O -0.015 0.012 8.216", "O -0.011 2.868 8.403", "Ga 1.511 2.898 9.416", "Ga 0.000 -0.097 10.191", "O 1.522 -1.308 10.262", "O 1.522 1.307 10.366", "O 0.000 0.123 12.195", "O 0.000 2.738 12.299", "Ga 1.522 1.527 12.370", "Ga 0.011 -1.467 13.149", "O 1.533 -1.431 14.161", "O 1.536 1.427 14.339", "Ga 3.060 1.445 15.403", "Ga 1.545 -1.454 16.061", "O 3.062 -2.721 16.286", "O 3.066 -0.195 16.309", "H 1.352 4.689 18.680", "H 1.713 -1.781 18.697"]}}, "clean_slab_r2SCAN": {"slab_gap_eV": 2.85, "ionisation_energy_of_the_highest_filled_level_which_may_be_a_surface_state_eV": 7.3, "largest_move_from_the_crystal's_sites_ang": 0.14}, "rigid_opening_clean_r2SCAN": {"columns": ["opening_ang", "energy_J_per_m2", "traction_GPa", "gap_eV"], "rows": ["0 | 0.0 | 0.16 | 2.96", "0.25 | 0.247 | 15.6 | 2.82", "0.35 | 0.403 | 16.1 | 2.77", "0.45 | 0.565 | 16.0 | 2.71", "0.65 | 0.858 | 13.7 | 2.62", "0.9 | 1.148 | 10.4 | 2.52", "1.4 | 1.502 | 4.72 | 2.43", "2.2 | 1.721 | 1.37 | 2.45", "apart | 1.808 | – | 2.61"]}, "notes_on_the_results": {"doubts": ["The parted crystal is nearly as low as the guests' form in the crystal, or lower. So that form is probably only metastable, and a crack with the guests on its faces, which wasn't searched, may lie lower."]}, "run_times": ["r²SCAN relaxation of the crystal, in VASP (10 atoms): 668 s on 32 vCPUs (AMD EPYC).", "a search of cuts and their faces on the learned potential PET-MAD (20 atoms): 112 s on 16 vCPUs (AMD EPYC).", "r²SCAN relaxation of a slab, in VASP, 6 runs (20 to 22 atoms): 348 to 3,293 s each on 16 vCPUs (AMD EPYC).", "r²SCAN relaxation of a slab, from a shake, in VASP, 2 runs (20 to 22 atoms): 727 to 903 s each on 16 vCPUs (AMD EPYC).", "a search of faces in a wider cell on the learned potential PET-MAD (20 atoms): 192 s on 16 vCPUs (AMD EPYC).", "a search of a guest's sites on the learned potential PET-MAD (20 atoms): 372 s on 16 vCPUs (AMD EPYC).", "r²SCAN single point of the closed cell, in VASP, 5 runs (20 to 22 atoms): 97 to 1,092 s each on 16 vCPUs (AMD EPYC, Intel Xeon).", "r²SCAN single point of a slab, in VASP, 6 runs (20 to 22 atoms): 230 to 2,961 s each on 16 vCPUs (AMD EPYC, Intel Xeon).", "r²SCAN single point of a partly opened cut, in VASP, 14 runs (20 to 22 atoms): 204 to 697 s each on 16 vCPUs (AMD EPYC, Intel Xeon).", "PBEsol relaxation of the crystal, in VASP (10 atoms): 133 s on 32 vCPUs (AMD EPYC).", "PBEsol single point of the closed cell, in VASP, 2 runs (20 to 22 atoms): 84 to 95 s each on 16 vCPUs (AMD EPYC).", "PBEsol single point of a slab, in VASP, 4 runs (20 to 22 atoms): 116 to 337 s each on 16 vCPUs (AMD EPYC, Intel Xeon).", "PBEsol single point of a partly opened cut, in VASP, 2 runs (20 to 22 atoms): 76 to 83 s each on 16 vCPUs (Intel Xeon).", "r²SCAN+rVV10 single point of the closed cell, in VASP, 2 runs (20 to 22 atoms): 329 to 590 s each on 16 vCPUs (AMD EPYC, Intel Xeon).", "r²SCAN+rVV10 single point of a slab, in VASP, 4 runs (20 to 22 atoms): 388 to 644 s each on 16 vCPUs (AMD EPYC).", "r²SCAN+rVV10 single point of a partly opened cut, in VASP, 2 runs (20 to 22 atoms): 479 to 751 s each on 16 vCPUs (AMD EPYC).", "HSE06 single point of the closed cell, in VASP, 2 runs (20 to 22 atoms): 886 to 949 s each on 32 vCPUs (AMD EPYC).", "HSE06 single point of a slab, in VASP, 2 runs (20 to 22 atoms): 1,400 to 1,556 s each on 32 vCPUs (AMD EPYC).", "a search of a guest's sites in the crystal on the learned potential PET-MAD (20 atoms): 159 s on 16 vCPUs (Intel Xeon).", "r²SCAN relaxation of the crystal with its guest, in VASP, 3 runs (22 atoms): 399 to 919 s each on 16 vCPUs (AMD EPYC).", "r²SCAN relaxation of the crystal with its guest, from a shake, in VASP (22 atoms): 1,136 s on 16 vCPUs (AMD EPYC)."]}